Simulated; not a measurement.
{"material": "amorphous As₃₆Ge₁₂Te₅₂", "family": "chalcogenide glasses", "design": {"Ge": 12, "As": 36, "Sb": 0, "Si": 0, "Ga": 0, "chalcogens": {"Te": 100}}, "nominal_atomic_percent": {"As": 36, "Ge": 12, "Te": 52.0}, "method": "One small cell of this glass, which a learned potential quenched from the melt. r²SCAN-D3 in the DFT code relaxed the atoms without spin, in a cell whose volume the potential had set, and HSE06 was run on the result. A gap lies between a cell's highest filled and lowest empty levels at Γ. The gap without tail states leaves about four orbitals per hundred atoms out of each band. The formation energy is from the elements' crystals, with no correction. The quench is many orders of magnitude faster than any real melt's, and the glass has no hydrogen or pores, so a deposited film may be denser or lighter. This composition may crystallise or unmix when it is really melted. In tests r²SCAN-D3 lowered the potential's resting cells by 20 to 75 meV/atom, so the potential's structures are approximate.", "check_against_measurements": "None of these values has been checked against measurements.", "atoms_in_the_cell": {"As": 28, "Ge": 10, "Te": 41}, "shows_crystalline_order": false, "formation_energy_ev_per_atom": 0.082, "r2scan_gap_ev": 0.658, "r2scan_gap_without_tail_states_ev": 1.128, "hse06_gap_ev": 0.922, "hse06_gap_without_tail_states_ev": 1.469, "relaxation": {"converged": true, "steps": 16, "energy_change_ev": -3.132, "largest_force_left_ev_per_angstrom": 0.044}, "structure_from_the_learned_potential": {"cubic_cell_side_angstrom": 13.707, "positions_angstrom": {"As": [[2.205, 8.169, 13.316], [2.904, 12.621, 12.982], [4.38, 12.251, 1.318], [9.991, 1.77, 11.447], [12.964, 1.443, 5.613], [11.967, 2.986, 12.362], [9.17, 9.7, 5.858], [7.475, 5.294, 1.997], [8.44, 4.743, 10.093], [12.046, 8.625, 12.593], [7.506, 13.355, 7.474], [0.962, 6.425, 11.993], [8.334, 4.948, 7.582], [11.055, 6.564, 4.417], [10.619, 5.006, 12.95], [3.939, 13.512, 5.591], [6.385, 1.5, 1.956], [12.592, 7.703, 6.056], [13.348, 7.976, 10.57], [13.55, 0.295, 10.805], [13.43, 9.094, 4.157], [11.392, 1.942, 3.72], [4.578, 5.882, 13.246], [11.478, 8.391, 2.763], [0.444, 1.118, 8.503], [4.111, 0.701, 2.557], [7.605, 11.155, 8.614], [1.26, 12.533, 7.852]], "Ge": [[7.243, 6.962, 10.437], [8.409, 10.456, 12.145], [5.748, 7.828, 12.234], [2.958, 1.858, 0.707], [6.302, 12.801, 5.381], [2.53, 7.19, 5.625], [5.29, 10.177, 8.042], [3.265, 7.026, 9.303], [3.427, 11.126, 5.018], [9.22, 1.834, 5.152]], "Te": [[1.31, 2.716, 4.594], [11.097, 0.008, 9.866], [6.578, 2.887, 10.038], [11.612, 6.199, 9.663], [0.321, 10.025, 13.591], [3.889, 13.095, 8.271], [13.557, 12.732, 4.76], [13.546, 3.499, 2.4], [5.166, 7.288, 2.424], [11.447, 9.722, 7.215], [2.82, 2.149, 8.586], [12.751, 6.347, 0.212], [10.395, 3.458, 6.986], [13.068, 3.862, 10.127], [2.377, 4.327, 1.138], [6.693, 4.327, 13.396], [4.189, 1.12, 12.258], [7.005, 9.256, 0.291], [4.961, 6.434, 5.005], [9.983, 4.217, 1.685], [9.858, 13.218, 6.387], [6.533, 3.455, 3.717], [0.691, 11.574, 10.225], [2.239, 9.556, 6.807], [11.818, 13.306, 2.652], [7.672, 13.264, 3.185], [6.283, 3.279, 7.308], [5.922, 10.161, 5.28], [0.921, 0.252, 0.439], [3.675, 9.272, 11.362], [9.232, 8.65, 10.396], [8.637, 7.19, 5.123], [1.196, 7.083, 3.362], [10.548, 11.578, 13.194], [1.885, 5.473, 7.456], [9.864, 10.346, 3.402], [3.776, 4.911, 10.902], [9.608, 0.444, 0.005], [2.643, 10.751, 2.572], [5.833, 7.368, 8.238], [6.899, 12.184, 10.907]]}}, "structure_relaxed_by_dft": {"cubic_cell_side_angstrom": 13.707, "positions_angstrom": {"As": [[2.475, 8.341, 13.335], [2.771, 12.42, 13.093], [4.484, 12.221, 1.237], [9.703, 1.706, 11.907], [13.086, 1.607, 5.463], [11.697, 2.861, 12.875], [9.068, 8.673, 6.01], [7.156, 5.218, 1.789], [8.372, 4.902, 10.262], [12.201, 8.384, 12.473], [7.677, 13.69, 7.786], [1.315, 6.469, 12.112], [8.759, 5.149, 7.748], [11.138, 6.221, 3.705], [10.378, 4.927, 13.108], [3.86, 0.034, 5.673], [6.249, 1.503, 2.083], [12.725, 7.028, 5.467], [13.62, 7.731, 10.541], [13.277, 0.052, 10.648], [13.243, 8.901, 3.902], [11.386, 2.113, 3.741], [4.548, 6.158, 13.216], [11.258, 8.395, 2.479], [13.586, 1.062, 8.367], [4.013, 0.58, 2.513], [7.898, 11.358, 8.672], [0.742, 12.639, 7.483]], "Ge": [[7.417, 7.215, 10.387], [8.789, 10.279, 12.199], [6.054, 7.939, 12.369], [2.925, 1.657, 0.556], [6.321, 13.226, 5.741], [2.605, 7.4, 5.316], [5.566, 10.524, 8.171], [3.264, 7.729, 9.082], [3.648, 11.311, 5.049], [9.363, 2.145, 5.449]], "Te": [[1.217, 3.149, 4.507], [10.69, 0.049, 10.241], [6.208, 3.529, 9.924], [12.252, 5.632, 9.644], [0.332, 9.88, 13.57], [3.923, 0.0, 8.41], [13.54, 12.716, 4.888], [13.617, 3.296, 2.04], [5.258, 7.554, 2.108], [11.258, 8.139, 7.311], [2.258, 2.194, 8.352], [12.475, 6.25, 0.358], [10.74, 3.473, 7.418], [13.396, 3.492, 10.986], [2.327, 4.153, 0.882], [6.14, 4.073, 13.307], [4.1, 0.749, 12.087], [7.712, 8.941, 0.432], [5.145, 7.054, 4.81], [9.409, 3.577, 1.448], [9.879, 13.321, 6.395], [5.922, 3.664, 3.529], [13.341, 11.396, 9.475], [2.131, 9.744, 6.482], [11.384, 13.341, 2.922], [7.73, 13.651, 3.573], [6.648, 3.647, 7.081], [6.173, 10.568, 5.482], [0.832, 0.158, 0.536], [4.18, 9.672, 11.711], [9.601, 8.632, 10.338], [8.795, 6.395, 4.707], [1.3, 7.108, 3.041], [10.797, 11.519, 13.368], [2.246, 5.855, 7.347], [9.917, 10.11, 4.021], [3.415, 5.525, 10.722], [9.508, 0.151, 0.405], [2.918, 10.69, 2.658], [5.961, 7.752, 8.224], [7.128, 11.97, 11.106]]}}, "run_times": ["a learned potential's quench at 0.5 K/ps in LAMMPS, 4 melts to a run, 4 runs (400 atoms): 4,924 to 5,473 s each on 4 vCPUs (AMD EPYC, Intel Xeon).", "a learned potential's quench of 6 small cells in LAMMPS (83 atoms): 211 s on 4 vCPUs (AMD EPYC).", "r²SCAN-D3 relaxation, 6 runs (77 to 83 atoms): 153 to 334 s each on 16 vCPUs (AMD EPYC, Intel Xeon).", "r²SCAN-D3 single point, 6 runs (77 to 83 atoms): 8 to 27 s each on 16 vCPUs (AMD EPYC, Intel Xeon).", "HSE06 single point, 6 runs (77 to 83 atoms): 36 to 76 s each on 16 vCPUs (AMD EPYC, Intel Xeon)."]}